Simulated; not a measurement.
{"formula": "YAg2IO6", "space_group": "R-3", "property": "orbital make-up of the electronic states", "method": {"name": "r²SCAN, with Löwdin's projections of the states", "program": "our DFT code", "known_error": "In our tests on 61 crystals, our DFT code and VASP agreed within 0.05 eV on a centre and 1 point on a share nine times in ten, but another choice of orbitals often changes a share by 10 to 60% of itself, and typically moves a centre by 0.1 eV, or by 0.3 for an early metal's d and 0.7 for a metal's p."}, "notes": ["Our DFT code projects the states on free atoms' orbitals, made orthogonal by Löwdin's method, and our own script averages over energy, so counts and shares are approximate.", "A shell's centre is the mean energy of the middle 80% of its filled states, over all its element's atoms, and its marks are the means around their 10% and 90% points. Its count includes its share of the bonds, so a formally empty shell has one too.", "What a shell has below the lowest energy that is counted, as in the 2s bands of N, O and F, is left out, so its count can be short.", "Energies are from the valence-band top, and states are counted down to −12 eV. A shell may have gaps between its marks, so its centre is a mean and needn't be a level. Weight in a distant band can pull a mark far out, and the centre too.", "The shares of the highest filled and the lowest empty state are means over any states that are degenerate with them. Those within 0.3 eV can differ, since a flatter band nearby can outweigh that state.", "The d shell of Y is wide enough to take in part of the neighbours' states, so its weight in the filled states can be too high.", "These states are calculated without spin–orbit coupling, which would split I 5p.", "The remaining notes are on the crystal's structure and ground state.", "r²SCAN puts Cu's and Ag's filled d levels too high, so such a compound's gap is typically 0.8 to 1.5 eV too narrow, and can close."], "caution": "Some of these results are doubtful; see the notes after them.", "values": {"filled_shells": {"Ag 4d": {"electrons_per_atom": 9.9, "centre_eV": -1.32, "lower_mark_eV": -3.2, "upper_mark_eV": -0.3}, "Y 4d": {"electrons_per_atom": 1.2, "centre_eV": -3.93, "lower_mark_eV": -7.6, "upper_mark_eV": -1.3}, "I 5p": {"electrons_per_atom": 1.4, "centre_eV": -6.92, "lower_mark_eV": -7.2, "upper_mark_eV": -5.7}, "O 2p": {"electrons_per_atom": 5.0, "centre_eV": -3.11, "lower_mark_eV": -6.4, "upper_mark_eV": -0.5}}, "shares_within_0.3_eV_of_the_valence_band_top_percent": {"Ag 4d": 50, "O 2p": 48, "Y 4d": 1, "the rest": 1}, "shares_within_0.3_eV_of_the_conduction_band_bottom_percent": {"O 2p": 26, "the rest": 74}, "shares_of_the_highest_filled_state_percent": {"O 2p": 51, "Ag 4d": 48, "the rest": 1}, "shares_of_the_lowest_empty_state_percent": {"O 2p": 22, "the rest": 78}}, "structure": {"cell": {"a": 5.653, "c": 14.097}, "sites": [["Ag", "6c", 0, 0, 0.2497], ["Y", "3a", 0, 0, 0], ["I", "3b", 0, 0, 0.5], ["O", "18f", 0.0349, 0.4313, 0.2436]], "relaxed_in": "r²SCAN", "starting_structure": "a guess, made by putting other elements into another crystal's structure, and relaxing or resizing it with learned potentials"}, "ground_state": {"method": "r²SCAN", "program": "our DFT code", "energy_above_hull_meV_per_atom": 8, "magnetic_order": "none"}, "notes_on_the_results": {"notes": ["The rest of the states lies in shells that aren't named, such as most elements' outer s, or in no orbital, as between the atoms. At the conduction-band bottom it is so large that the named shells are a poor description. Most metals' empty p shells aren't projected on, so their neighbours' counts and shares take in part of that weight."]}, "run_times": {"this_property": ["Our DFT code, r²SCAN single point with density of states (10 atoms, 6×6×6 k-mesh, 12×12×12 k-mesh for the density of states): 10 s on 16 vCPUs (Intel Xeon)."]}}